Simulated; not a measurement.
{"series": "Single impacts of Ar at 50 eV on bare Si(100), with buckled dimers (p(2×2)), after adding 13.5 F per nm², at 75° from the normal", "what_changes": "the aim, and with it the azimuth", "about": "These values are gathered from the members' own records, and the series may have further members that aren't given here. A pair of members is compared in the methods that have both. The methods disagree on it if two put it in opposite orders, each by more than any stated margin, and it's otherwise too close to tell if one is within that margin. Signs are counted likewise. A percentage is null where the mean size is within the margin. Agreement between methods doesn't show that they're right.", "quantities": [{"quantity": "the share of its energy that the projectile takes away, in %", "methods_and_checks": ["Each value is from one trajectory of a neutral atom into a slab at rest, by Born–Oppenheimer dynamics in VASP in the functional that is named. It hasn't been checked against measurements. The periodic cells are small, which can change what leaves and the damage. Such cells were tested against much larger ones with Ar, on a learned potential. Where either cell lost an atom off its top, both lost as many in about 70%. The counts of broken bonds differed by 28% of their mean. Bonds are judged by distance."], "members": [{"member": "point 1 of an evenly scattered sequence", "note": "In r²SCAN: The Ar is reflected, and keeps 45.16 eV (90.3% of its energy). Nothing else leaves within 212 fs. No bond is left broken or new.", "r²SCAN": 90.3}, {"member": "point 2 of an evenly scattered sequence", "note": "In r²SCAN: The Ar is reflected, and keeps 28.37 eV (56.7% of its energy). Nothing else leaves within 554 fs. Once relaxed, atoms of the slab that have moved by over 1 Å: 1 F (it began 0.7 Å above the host's top). The furthest move is 10.87 Å. Bonds between its remaining atoms that are broken: 1 Si–F and 1 Si–Si. New ones: 2 Si–F (1.73 to 1.77 Å). Its own record lists a doubt.", "r²SCAN": 56.7}]}, {"quantity": "the projectile's greatest depth beneath the host's highest atom, in Å", "methods_and_checks": ["Each value is from one trajectory of a neutral atom into a slab at rest, by Born–Oppenheimer dynamics in VASP in the functional that is named. It hasn't been checked against measurements."], "members": [{"member": "point 1 of an evenly scattered sequence", "r²SCAN": -2.39}, {"member": "point 2 of an evenly scattered sequence", "note": "Its own record lists a doubt.", "r²SCAN": -1.7}]}, {"quantity": "the greatest kinetic energy of any of the slab's atoms, in eV", "methods_and_checks": ["Each value is from one trajectory of a neutral atom into a slab at rest, by Born–Oppenheimer dynamics in VASP in the functional that is named. It hasn't been checked against measurements."], "members": [{"member": "point 1 of an evenly scattered sequence", "r²SCAN": 3.55}, {"member": "point 2 of an evenly scattered sequence", "note": "Its own record lists a doubt.", "r²SCAN": 17.5}]}, {"quantity": "the potential energy at the step with the greatest force on the projectile, in eV", "methods_and_checks": ["Single points in VASP on structures from one r²SCAN trajectory for each member, counted from the slab at rest and the projectile far away. All the methods share those structures, and what an impact leaves is partly chance, so their agreement doesn't make a jump between members a trend. No such energy has been checked against a measurement."], "members": [{"member": "point 1 of an evenly scattered sequence", "r²SCAN": 4.16, "r²SCAN+rVV10": 4.06, "PBEsol": 3.92, "RPBE": 4.48, "HSE06": 4.17}, {"member": "point 2 of an evenly scattered sequence", "note": "Its own record lists a doubt.", "r²SCAN": 11.03, "r²SCAN+rVV10": 10.89, "PBEsol": 10.37, "RPBE": 11.37}], "agreement": {"margin": 0.2, "all methods": {"on_each_member's_sign": {"agree": 2, "disagree": 0}, "on_each_pair's_order": {"agree": 1, "disagree": 0}}, "r²SCAN+rVV10 against r²SCAN": {"on_each_member's_sign": {"agree": 2, "disagree": 0}, "on_each_pair's_order": {"agree": 1, "disagree": 0}, "mean_difference": -0.12, "mean_absolute_difference_as_percent_of_the_mean_size": 1.6, "mean_absolute_difference_in_changes_between_members_as_percent_of_their_mean_size": 0.6}, "PBEsol against r²SCAN": {"on_each_member's_sign": {"agree": 2, "disagree": 0}, "on_each_pair's_order": {"agree": 1, "disagree": 0}, "mean_difference": -0.45, "mean_absolute_difference_as_percent_of_the_mean_size": 5.9, "mean_absolute_difference_in_changes_between_members_as_percent_of_their_mean_size": 6.1}, "RPBE against r²SCAN": {"on_each_member's_sign": {"agree": 2, "disagree": 0}, "on_each_pair's_order": {"agree": 1, "disagree": 0}, "mean_difference": 0.33, "mean_absolute_difference_as_percent_of_the_mean_size": 4.3, "mean_absolute_difference_in_changes_between_members_as_percent_of_their_mean_size": 0.3}}}]}